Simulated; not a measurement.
{"series": "Adsorption of Si2Cl6 on monoclinic HfO₂(-111)", "what_changes": "how the surface is ended", "about": "These values are gathered from the members' own records, and the series may have further members that aren't given here. A pair of members is compared in the methods that have both. The methods disagree on it if two put it in opposite orders, each by more than any stated margin, and it's otherwise too close to tell if one is within that margin. Signs are counted likewise. A percentage is null where the mean size is within the margin. Agreement between methods doesn't show that they're right.", "quantities": [{"quantity": "adsorption energy, in eV", "methods_and_checks": ["Plane-wave PAW DFT, with one adsorbate in a periodic slab's cell. A learned potential proposed the poses, r²SCAN+rVV10 relaxed the best, and the other functionals took its lowest structure, which they relaxed again on metals and left as it was elsewhere, so another form may be lower in them. Each value is for the lowest structure found in which the adsorbate stays whole, counted from the clean slab and the free adsorbate, and is negative for binding. A member that reacted in every start, or in effect in its lowest structure, is missing. Reactions weren't searched for and no barrier was calculated, so a member with no remark on a lower product may be only metastable too. Members can also differ in their cell, as each one's coverage shows, and unlike surfaces in their slab's thickness and in how fully they're ended."], "members": [{"member": "bare monoclinic HfO₂(-111)", "note": "0.8 per nm²; Si bonded to the surface's O at 1.64 Å; the search also met a lower product of a reaction, at -4.22 eV in r²SCAN+rVV10; its class is unchecked against measurements", "r²SCAN+rVV10": -2.48, "rev-vdW-DF2": -2.01, "RPBE-D3": -1.67, "HSE06-D3": -2.82, "ωB97M-V": -2.73}, {"member": "chlorinated monoclinic HfO₂(-111), with 2.3 terminal Cl and 6.9 bridging Cl per nm²", "note": "0.8 per nm²; no bond to the surface; its class is unchecked against measurements", "r²SCAN+rVV10": -0.46, "rev-vdW-DF2": -0.4, "RPBE-D3": -0.42, "HSE06-D3": -0.67, "ωB97M-V": -0.57}, {"member": "fluorinated monoclinic HfO₂(-111), with 18.3 F per nm²", "note": "0.8 per nm²; no bond to the surface; counted from a metastable form of the clean slab; its class is unchecked against measurements", "r²SCAN+rVV10": -0.56, "rev-vdW-DF2": -0.41, "RPBE-D3": -0.46, "HSE06-D3": -0.73, "ωB97M-V": -0.64}, {"member": "hydroxylated monoclinic HfO₂(-111), with 2.3 terminal OH and 2.3 bridging OH per nm²", "note": "0.8 per nm²; Cl bonded to the surface's Hf at 2.61 Å, with 1 Si–Cl bond much stretched; the search also met a lower product of a reaction, at -2.89 eV in r²SCAN+rVV10; its class is unchecked against measurements; its own record has a doubt", "r²SCAN+rVV10": -1.97, "rev-vdW-DF2": -1.51, "RPBE-D3": -1.1, "HSE06-D3": -2.3, "ωB97M-V": -2.09}, {"member": "hydroxylated monoclinic HfO₂(-111), with 2.3 terminal OH, 2.3 bridging OH and 2.3 H₂O per nm²", "note": "0.8 per nm²; Cl bonded to the surface's Hf at 2.64 Å, hydrogen-bonded, with 1 O–H bond of the slab opened; the search also met a lower product of a reaction, at -2.70 eV in r²SCAN+rVV10; its class is unchecked against measurements", "r²SCAN+rVV10": -1.77, "rev-vdW-DF2": -1.32, "RPBE-D3": -1.0, "HSE06-D3": -1.99, "ωB97M-V": -1.94}], "agreement": {"margin": 0.05, "all methods": {"on_each_member's_sign": {"agree": 5, "disagree": 0}, "on_each_pair's_order": {"agree": 9, "disagree": 0, "too_close_to_tell": 1}}, "rev-vdW-DF2 against r²SCAN+rVV10": {"on_each_member's_sign": {"agree": 5, "disagree": 0}, "on_each_pair's_order": {"agree": 9, "disagree": 0, "too_close_to_tell": 1}, "mean_difference": 0.318, "mean_absolute_difference_as_percent_of_the_mean_size": 22.0, "mean_absolute_difference_in_changes_between_members_as_percent_of_their_mean_size": 20.7}, "RPBE-D3 against r²SCAN+rVV10": {"on_each_member's_sign": {"agree": 5, "disagree": 0}, "on_each_pair's_order": {"agree": 9, "disagree": 0, "too_close_to_tell": 1}, "mean_difference": 0.518, "mean_absolute_difference_as_percent_of_the_mean_size": 35.8, "mean_absolute_difference_in_changes_between_members_as_percent_of_their_mean_size": 43.5}, "HSE06-D3 against r²SCAN+rVV10": {"on_each_member's_sign": {"agree": 5, "disagree": 0}, "on_each_pair's_order": {"agree": 10, "disagree": 0}, "mean_difference": -0.254, "mean_absolute_difference_as_percent_of_the_mean_size": 17.5, "mean_absolute_difference_in_changes_between_members_as_percent_of_their_mean_size": 8.4}, "ωB97M-V against r²SCAN+rVV10": {"on_each_member's_sign": {"agree": 5, "disagree": 0}, "on_each_pair's_order": {"agree": 10, "disagree": 0}, "mean_difference": -0.146, "mean_absolute_difference_as_percent_of_the_mean_size": 10.1, "mean_absolute_difference_in_changes_between_members_as_percent_of_their_mean_size": 7.3}}}]}